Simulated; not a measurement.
{"formula": "Ba7Ti2Ta4O21", "space_group": "R-3m", "property": "elastic stiffness", "method": {"name": "r²SCAN, from the stresses under strains of about 1% with the atoms relaxed, at 0 K", "program": "dft", "known_error": "In our tests of r²SCAN on semiconductors and insulators without moments, the bulk modulus was typically 6% from the measured one (167 crystals), and the shear modulus 4%, mostly too high (57)."}, "notes": ["The constants are the independent ones, in Voigt's notation, with x along a and y in the plane of a and b.", "The first three moduli are a polycrystal's, as Hill's means of Reuss's and Voigt's bounds, and they give the sound speeds and the Debye temperature. The hydrostatic bulk modulus is a single crystal's, in the limit of zero pressure. The minimum conductivity is Cahill's estimate of what vibrations alone would carry in the same solid fully disordered, at high temperature, and isn't the crystal's.", "An elastically stable crystal can still have unstable vibrations.", "The values leave out spin–orbit coupling.", "The remaining notes are on the crystal's structure and ground state.", "In a wide-gap oxide of Ti, V, Nb, Ta, Mo or W, the gap in r²SCAN is typically 0 to 15% below the measured edge of absorption, by our tests."], "values": {"bulk_modulus_GPa": 129, "shear_modulus_GPa": 62.8, "young_modulus_GPa": 162, "poisson_ratio": 0.29, "elastically_stable": true, "elastic_constants_GPa": {"C11": 252, "C12": 86.4, "C13": 70.2, "C33": 210, "C44": 50.1, "C14": 25.4}, "density_g_per_cm3": 7.37, "hydrostatic_bulk_modulus_GPa": 128, "bulk_modulus_bounds_GPa": [128, 130], "shear_modulus_bounds_GPa": [56.5, 69.2], "universal_anisotropy_index": 1.1, "bulk_over_shear_modulus": 2.05, "young_moduli_along_x_y_z_GPa": [189, 189, 181], "linear_compressibilities_along_x_y_z_per_TPa": [2.28, 2.28, 3.23], "longitudinal_sound_speed_km_per_s": 5.37, "transverse_sound_speed_km_per_s": 2.92, "mean_sound_speed_km_per_s": 3.26, "debye_temperature_K": 402, "minimum_lattice_thermal_conductivity_W_per_m_K": 1.1}, "structure": {"cell": {"a": 5.767, "c": 49.67}, "sites": [["Ba", "3a", 0, 0, 0], ["Ba", "6c", 0, 0, 0.1503], ["Ba", "6c", 0, 0, 0.2357], ["Ba", "6c", 0, 0, 0.3818], ["Ti", "6c", 0, 0, 0.0747], ["Ta", "6c", 0, 0, 0.3081], ["Ta", "6c", 0, 0, 0.4553], ["O", "9e", 0.5, 0, 0], ["O", "18h", 0.1634, 0.8366, 0.0924], ["O", "18h", 0.1637, 0.8363, 0.4726], ["O", "18h", 0.1643, 0.8357, 0.7127]], "relaxed_in": "r²SCAN", "starting_structure": "a guess, made by putting other elements into another crystal's structure, and relaxing or resizing it with learned potentials"}, "ground_state": {"method": "r²SCAN", "program": "dft", "energy_above_hull_meV_per_atom": 2, "magnetic_order": "none"}, "run_times": {"this_property": ["r²SCAN relaxation in a fixed cell for the elastic constants, 5 runs (34 atoms, 49 k-points): from 18 s (4 steps) to 57 s (8 steps) on 16 vCPUs (AMD EPYC), summing to 3.2 min."]}}